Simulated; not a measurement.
{"reaction": "TiI4 + SiCl4 → TiClI3 + SiCl3I", "what": "Exchange of ligands in the gas: I on Ti changes places with Cl on the Si of SiCl4.", "about": "One reaction of two uncharged molecules in the gas. The first is a precursor for atomic layer or chemical vapour deposition, a fragment of one or the product of its earlier exchanges, and the other a co-reactant, etchant, by-product or radical that it may meet. Such reactions run where doses overlap, and are only analogues of those on a surface. The reaction was listed by rule, so the same pair may react faster in another way, and its molecules may never have been made. Each is taken as a monomer, though some, such as BH3 and many of Al's, dimerise. Formulas show which atoms are joined, and no multiple bonds.", "method": {"program": "PySCF 2.15.1, in Gaussian basis sets with density fitting. Elements beyond Kr have scalar-relativistic core potentials, and lighter ones no relativity.", "search": "The learned potential OrbMol-v2 searched each molecule's shapes, conformers and spins. It sought the path from random guesses with the bonds half made, and by drawing the free molecules together, and followed each saddle down on both sides. Isomers of one complex are taken to interconvert freely.", "structures": "The lowest few forms of each molecule and the lowest path's saddles were relaxed in ωB97X-D3(BJ), in def2-TZVP with def2-SVP on C and H. So were that path's intermediates, and the reactants' complex and the deepest one where the potential binds them by over 34 kJ/mol, in one whole spin. That functional also gave the harmonic vibrations (by finite differences), the dipoles, the Mayer bond orders and the Hirshfeld charges, whose free atoms are spherical, spin-restricted Hartree–Fock ones.", "energies": "Single points on those structures in def2-TZVPD, with no counterpoise correction. ωB97M-V is the main method, and each molecule has the spin that is lowest in it. Open shells are unrestricted, and so is a singlet saddle, pair's complex or molecule with a partly filled d shell, where ωB97X-D3(BJ) finds that lower. Those states were tested for stability only in that functional, from which the others start. The d⁰ molecules of Cr, Ru and Os were tested too, unless a doubt says otherwise, but are taken as open shells only where all four functionals prefer that by 8 kJ/mol or more, since exact exchange favours it. Other singlet molecules are restricted and untested. r²SCAN has no exact exchange, and usually puts barriers too low. Spin–orbit coupling is left out, but for the levels of free O, OH and halogen atoms, which are from separate first-order PBE0 runs in our DFT code.", "CCSD(T)": "On restricted Hartree–Fock orbitals with a frozen core, in def2-TZVPP, plus MP2's change on going to def2-QZVPP. It isn't extrapolated to a complete basis. Transition metals' outer s and p shells, and the d shells of Ga to Br and In to I, are correlated in these valence bases with no counterpoise correction, which overbinds their saddles and complexes (by up to 26 kJ/mol, or 39%, in a few tests in MP2).", "thermal_terms": "Ideal gases at 1 bar, of rigid rotors with unscaled harmonic vibrations, each in one conformer. The entropy of modes under about 100 cm⁻¹ is damped by Grimme's formula. All the methods share these terms.", "rates": "Transition-state theory from the free reactants over each saddle, with Eckart's tunnelling. That is in series with their meeting, as hard spheres 5 Å across, and with the products' parting, by detailed balance with such a meeting (or for a single product, with its falling apart at kT/h). They're forward rates, in the limit of high pressure, with any complex in a steady state. An error of 10 kJ/mol changes one eightfold at 300 °C. The shared entropies' error can be tenfold too, and isn't in the spread."}, "known_errors": ["Against measurements on small molecules, ωB97M-V missed three of our five marks. Its reaction enthalpies are off by 7 kJ/mol on average (8%) in 27 cases with no transition metal, which passed, and by 20 (24%) in 14 with one, which missed. Its 16 rates of abstraction are off threefold on average, which passed. Its 12 other rates are off twentyfold, and their changes between like cases by 106%, which missed. The worst are its only two of transition metals: Ti(NMe2)4 with NH3 is ten million times too slow, for no known reason, and Fe(CO)4 with H2, which changes spin, 20,000 times too fast. Its 20 activation energies are off by 7 kJ/mol (42%), which missed. In that order CCSD(T), which lacks that Ti case, is off by 6%, 16%, elevenfold, eightfold and 21%. Four more cases have no calculated rate. Nearly all the rates are of silanes and germanes, and none is of Mo, W, Ru, Rh or Ir, nor of an exchange between centres, a silylation, an addition to an oxo or a transfer of O.", "In 47 random cases with a rate, most of them small, a separate search from other random starts gave one over ten times higher in 1 (2%), by 300,000 times, and over ten times lower in 2.", "DFT refines only the potential's lowest saddle for a stage, unless that fails. "], "molecules": {"TiI4": {"spin": "singlet", "reacting_bonds": ["Ti–I 2.49 Å, order 1.33"], "dipole_D": 0.0, "symmetry_number": 12}, "SiCl4": {"spin": "singlet", "reacting_bonds": ["Si–Cl 2.02 Å, order 1.25"], "charges_e": ["Si +0.34"], "dipole_D": 0.01, "symmetry_number": 12}, "TiClI3": {"spin": "singlet", "reacting_bonds": ["Ti–Cl 2.15 Å, order 1.23"], "dipole_D": 0.54, "symmetry_number": 3}, "SiCl3I": {"spin": "singlet", "reacting_bonds": ["Si–I 2.39 Å, order 1.24"], "charges_e": ["Si +0.29"], "dipole_D": 0.48, "symmetry_number": 3}}, "reaction_enthalpy_at_298_K_kJ_mol": {"ωB97M-V": 8.0, "PBE0-D3(BJ)": 9.0, "r²SCAN-D4": 10.0, "CCSD(T)": 16.7, "range": "8.7 kJ/mol, 80% of their mean size", "signs": "agree"}, "of_which_zero_point_kJ_mol": -0.5, "reaction_entropy_at_298_K_J_mol_K": 30.0, "ωB97M-V_reaction_free_energy_at_1_bar_kJ_mol": {"100 °C": -3.4, "200 °C": -6.6, "300 °C": -9.9, "400 °C": -13.2}, "paths": [{"whole_spin": "singlet", "tries": 192, "path": "The lowest found. A lower one may exist.", "stages": [{"saddle_between": "the reactants' complex and the products' complex, by descents in DFT", "imaginary_mode_cm-1": "59i", "enthalpy_over_the_free_reactants_at_298_K_kJ_mol": {"ωB97M-V": 125.2, "PBE0-D3(BJ)": 108.4, "r²SCAN-D4": 126.7, "range": "18.3 kJ/mol, 15% of their mean size", "signs": "agree"}, "of_which_zero_point_kJ_mol": 1.1, "entropy_at_298_K_J_mol_K": -165.8, "parting": ["Ti–I 2.68 Å, order 0.81", "Si–Cl 2.27 Å, order 0.73"], "forming": ["Ti–Cl 2.46 Å, order 0.61", "Si–I 2.66 Å, order 0.73"], "charge_on_the_first_reactants_atoms_e": 0.09, "structure_Å": "Ti 0.00 0.00 0.00; I -0.82 1.04 2.15; I -2.52 -0.87 -0.29; I 2.20 -0.92 0.80; I 0.40 1.97 -1.45; Cl 0.11 -1.69 -1.79; Si -1.97 -1.92 -2.67; Cl -3.86 -2.77 -2.56; Cl -1.16 -3.37 -3.89; Cl -2.10 -0.21 -3.76"}]}], "rates": {"°C": [100, 200, 300, 400], "log10_rate_constant_cm3_per_molecule_and_s": {"ωB97M-V": [-32.7, -28.9, -26.3, -24.5], "PBE0-D3(BJ)": [-30.3, -27.0, -24.8, -23.2], "r²SCAN-D4": [-32.9, -29.0, -26.5, -24.7], "range": [2.6, 2.0, 1.7, 1.5]}, "ωB97M-V_log10_chance_per_collision": [-23.0, -19.2, -16.7, -15.0], "ωB97M-V_limited_at_300_°C_by": "a saddle", "ωB97M-V_tunnelling_factor_at_the_highest_saddle": [1.0, 1.0, 1.0, 1.0]}, "doubts": ["Some of these results are doubtful; see the notes after them."], "notes_on_the_results": {"doubts": ["TiI4 didn't converge in PW6B95-D3(BJ).", "TiClI3 didn't converge in PW6B95-D3(BJ)."]}, "run_times": ["search over shapes, conformers and spins, with the learned potential OrbMol-v2, 4 runs (5 atoms): 10 to 19 s each on 4 vCPUs (AMD EPYC, Intel Xeon).", "ωB97X-D3(BJ) relaxations and vibrations, and single points in four functionals, in PySCF, 4 runs (5 atoms): 105 to 1,523 s each on 8 vCPUs (AMD EPYC, Intel Xeon).", "search for a reaction's path, with the learned potential OrbMol-v2, 2 runs (10 atoms): 191 to 295 s each on 16 vCPUs (AMD EPYC).", "ωB97X-D3(BJ) saddle search and vibrations, and single points in four functionals, in PySCF (10 atoms): 7,293 s on 16 vCPUs (AMD EPYC).", "CCSD(T) in a triple-zeta basis, and MP2 in that and a quadruple-zeta one, in PySCF, 2 runs (5 atoms): 1,306 to 2,501 s each on 16 vCPUs (AMD EPYC).", "CCSD(T) in a triple-zeta basis, and MP2 in that and a quadruple-zeta one, in PySCF, 2 runs (5 atoms): 164 to 537 s each on 8 vCPUs (AMD EPYC)."]}